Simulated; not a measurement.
{"series": "Adsorption of the radicals CH3, NH2, OH and F on W(110), with half a layer of O in threefold hollows (2×1), beyond DFT", "what_changes": "the element", "about": "These values are gathered from the members' own records, and the series may have further members that aren't given here. A pair of members is compared in the methods that have both. The methods disagree on it if two put it in opposite orders, each by more than any stated margin, and it's otherwise too close to tell if one is within that margin. Signs are counted likewise. A percentage is null where the mean size is within the margin. Agreement between methods doesn't show that they're right.", "quantities": [{"quantity": "adsorption energy, in eV", "methods_and_checks": ["Plane-wave PAW DFT, with one adsorbate in a periodic slab's cell. A learned potential proposed the poses, r²SCAN+rVV10 relaxed the best, and the other functionals took its lowest structure, which they relaxed again on metals and left as it was elsewhere, so another form may be lower in them. Each value is for the lowest structure found in which the adsorbate stays whole, counted from the clean slab and the free adsorbate, and is negative for binding. A member that reacted in every start, or in effect in its lowest structure, is missing. Reactions weren't searched for and no barrier was calculated, so a member with no remark on a lower product may be only metastable too. Members can also differ in their cell, as each one's coverage shows, and unlike surfaces in their slab's thickness and in how fully they're ended. The methods beyond DFT are single points on r²SCAN+rVV10's structures. The RPA takes the whole slab and PBEsol's orbitals, and rSE adds renormalised single excitations. A CCSD(T)-corrected value is RPA+rSE's on the slab, or failing that r²SCAN+rVV10's, plus CCSD(T)'s difference from it on a capped cluster."], "members": [{"member": "NH2", "note": "0.9 per nm²; N bonded to the surface's W at 2.12 Å; in r²SCAN+rVV10 its class is unchecked against measurements; in RPA its class is unchecked against measurements", "RPA": -3.5, "r²SCAN+rVV10": -3.69, "rev-vdW-DF2": -3.73, "vdW-DF2": -3.12, "RPBE": -3.07}, {"member": "OH", "note": "0.9 per nm²; O bonded to the surface's W at 2.10 Å; in r²SCAN+rVV10 its class is unchecked against measurements; in RPA its class is unchecked against measurements", "RPA": -3.88, "r²SCAN+rVV10": -4.27, "rev-vdW-DF2": -4.27, "vdW-DF2": -3.75, "RPBE": -3.58}, {"member": "F", "note": "0.9 per nm²; F bonded to the surface's W at 2.08 Å; in r²SCAN+rVV10 its class is unchecked against measurements; in RPA its class is unchecked against measurements", "RPA": -4.14, "r²SCAN+rVV10": -4.88, "rev-vdW-DF2": -4.92, "vdW-DF2": -4.6, "RPBE": -4.39}], "agreement": {"margin": 0.05, "all methods": {"on_each_member's_sign": {"agree": 3, "disagree": 0}, "on_each_pair's_order": {"agree": 3, "disagree": 0}}, "r²SCAN+rVV10 against RPA": {"on_each_member's_sign": {"agree": 3, "disagree": 0}, "on_each_pair's_order": {"agree": 3, "disagree": 0}, "mean_difference": -0.44, "mean_absolute_difference_as_percent_of_the_mean_size": 11.5, "mean_absolute_difference_in_changes_between_members_as_percent_of_their_mean_size": 85.9}, "rev-vdW-DF2 against RPA": {"on_each_member's_sign": {"agree": 3, "disagree": 0}, "on_each_pair's_order": {"agree": 3, "disagree": 0}, "mean_difference": -0.467, "mean_absolute_difference_as_percent_of_the_mean_size": 12.2, "mean_absolute_difference_in_changes_between_members_as_percent_of_their_mean_size": 85.9}, "vdW-DF2 against RPA": {"on_each_member's_sign": {"agree": 3, "disagree": 0}, "on_each_pair's_order": {"agree": 3, "disagree": 0}, "mean_difference": 0.0167, "mean_absolute_difference_as_percent_of_the_mean_size": 8.4, "mean_absolute_difference_in_changes_between_members_as_percent_of_their_mean_size": 131.3}, "RPBE against RPA": {"on_each_member's_sign": {"agree": 3, "disagree": 0}, "on_each_pair's_order": {"agree": 3, "disagree": 0}, "mean_difference": 0.16, "mean_absolute_difference_as_percent_of_the_mean_size": 8.5, "mean_absolute_difference_in_changes_between_members_as_percent_of_their_mean_size": 106.3}}}]}